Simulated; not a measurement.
{"material": "Pbca HfO₂(010) on P4/nmm BiOF(001)", "family": "junctions of semiconductors and insulators", "design": {"substrate": "BiOF", "film": "HfO2 Pbca", "fit": 1}, "method": "One abrupt interface between two stoichiometric slabs in vacuum, at 0 K, with the film strained to the substrate. Indices are on the axes of each space group's standard setting. Each crystal was relaxed beforehand in r²SCAN+rVV10 in VASP. The learned potential PET-MAD ranked its faces and endings, and with D3 chose the arrangement, and but for magnetic metals and some other magnets set the film's thinning and inner displacements and each slab's far face, which DFT holds as they are. r²SCAN+rVV10 in our DFT code (PAW, 480 eV, dipole correction) relaxed up to 6 Å on each side of the interface, and the same atoms of each slab alone, for up to three pairs of endings. The values are those of the pair with the highest work of separation less the cost of its two cuts, which is the potential's less what the bare slabs gain in DFT. Band edges are those of the unstrained bulk crystals in HSE06, plus any spin–orbit shift, lined up by the atoms' potentials in each slab's middle, and followed to the interface along any field there. The spin–orbit shifts of BiOF are HSE06's own, on that build. They're how far the whole zone's edges move, against the mean potential, when the coupling is turned on. The spin–orbit shifts of HfO₂ are from r²SCAN in VASP.", "check_against_measurements": {"summary": "The valence offsets were compared with published measurements on 103 pairs, whatever face was measured, and the conduction offsets on 40, many of them derived from measured gaps. They were 0.91 and 0.93 eV off (root mean square). Half of the valence offsets were within 0.38 eV, but 19 missed by over 1 eV, and the worst by 3.9 eV. Sorted afterwards, those with a face that is said to be made neutral by a partly filled plane, or with a warning of a field, did no better than predicting no change, and those with a gap of over 6 eV were about 1.2 eV off. The work and the dipole are unchecked. About a fifth of the library was added after this comparison: most of its magnets, ordered alloys and semimetals, every crystal of over 24 atoms, and those with Pr, Nd or a noble gas.", "properties": {"valence offset": {"bar": "missed, with a mean error in a change of 0.92 eV, against a bar of 0.35 and 1.76 for predicting no change", "least_change_taken_as_resolved": "0.95 eV"}, "conduction offset": {"bar": "missed, with a mean error in a change of 0.70 eV, against a bar of 0.35 and 1.42 for predicting no change", "least_change_taken_as_resolved": "0.95 eV"}}}, "warnings": ["Nothing tests how far the two crystals would react in time, or whether this interface could be grown. Other faces, endings or oxygen contents can give very different values."], "caution": "Some of these results are doubtful; see the notes after them.", "substrate": {"formula": "BiOF", "space_group": "P4/nmm", "lattice_lengths_A": [3.729, 3.729, 6.179], "face": "(001)", "cells_in_the_ending": 1, "outer_planes_before_relaxing": "F, Bi at 0.8 Å, O₂ at 2.1 Å", "on_the_relaxed_bare_face": "each element's outermost atom lies at a depth of 0.0 Å for F, 0.8 Å for Bi and 2.1 Å for O", "hse06_gap_eV": 4.09, "r2scan_rvv10_gap_without_spin_orbit_coupling_eV": 3.78, "spin_orbit_coupling_included": true, "bare_ionisation_energy_eV": 7.47, "bare_electron_affinity_eV": 3.38}, "film": {"formula": "HfO2", "space_group": "Pbca", "lattice_lengths_A": [5.037, 9.968, 5.214], "face": "(010)", "cells_in_the_ending": 1, "outer_planes_before_relaxing": "O₂, Hf₂ at 0.9 Å, O₂ at 1.8 Å, O₂ at 2.3 Å", "on_the_relaxed_bare_face": "each element's outermost atom lies at a depth of 0.0 Å for O and 1.0 Å for Hf", "note": "The lattice lengths are the unstrained crystal's, and the bare levels the strained film's.", "hse06_gap_eV": 5.99, "r2scan_rvv10_gap_without_spin_orbit_coupling_eV": 4.88, "spin_orbit_coupling_included": true, "bare_ionisation_energy_eV": 8.94, "bare_electron_affinity_eV": 2.95}, "fit": "1 cell of HfO₂(010) on 2 of BiOF(001), with [001] along [110], in 27.8 Å² and 84 atoms; the film is strained by +4.7% and +1.1% in the plane and −2.4% along its normal", "values": {"valence_offset_eV": -0.57, "conduction_offset_eV": 1.34, "work_of_separation_J_per_m2": 2.01, "shortest_distance_across_A": 2.05, "interface_dipole_eV": 0.91, "alignment": "straddling (type I), with the lower conduction edge in BiOF and the higher valence edge in BiOF"}, "standard_errors": {}, "definitions": {"valence_offset_eV": "The film's valence edge less the substrate's.", "conduction_offset_eV": "The film's conduction edge less the substrate's.", "work_of_separation_J_per_m2": "The energy to part the interface into two relaxed slabs, with the film still strained.", "shortest_distance_across_A": "The shortest distance between an atom of the substrate and one of the film.", "interface_dipole_eV": "How far joining raises the film's levels against the substrate's, from where a common vacuum level puts them."}, "search": ["the learned potential PET-MAD, with D3's dispersion, relaxed 32 placings, and has a work of separation of 2.04 J/m² for this one", "BiOF ends, before relaxing and in one cell of its face, in F, Bi at 0.8 Å, O₂ at 2.1 Å", "HfO₂ ends, before relaxing and in one cell of its face, in O₂, Hf₂ at 0.9 Å, O₂ at 1.8 Å, O₂ at 2.3 Å"], "other_endings": [], "bonding": "shortest distance across 2.05 Å (Hf–F, the film's atom first); contacts within 1.17 times their covalent radii and 0.7 Å of both atoms' shortest: Hf–F 7.2 per nm² at 2.05 Å", "structure": {"cell_A": [[3.729, 3.729, 0.0], [-3.729, 3.729, 0.0], [0.0, 0.0, 50.4]], "symbols": "F Bi O O Bi F F Bi O O Bi F F Bi O O Bi F F Bi O O Bi F F Bi O O Bi F F Bi O O Bi F O O Hf Hf O O O O Hf Hf O O O O Hf Hf O O O O Hf Hf O O O O Hf Hf O O O O Hf Hf O O O O Hf Hf O O O O Hf Hf O O", "substrate_atoms": 36, "positions_from_the_learned_potential_A": [[-1.73, 3.9, 6.82], [-0.1, 1.75, 7.65], [-0.02, 7.44, 8.96], [1.84, 1.85, 8.96], [-1.91, 3.67, 10.24], [0.05, 1.94, 11.12], [-1.86, 3.73, 13.0], [-0.0, 1.86, 13.85], [0.0, 0.0, 15.14], [1.86, 1.86, 15.14], [-1.86, 3.73, 16.44], [-0.0, 1.86, 17.29], [-1.96, 3.58, 19.16], [-0.06, 1.83, 20.05], [-0.01, 7.43, 21.38], [1.84, 1.87, 21.31], [-1.81, 3.78, 22.67], [-0.18, 0.89, 24.0], [2.0, 3.9, 6.82], [-0.1, 5.47, 7.65], [-0.02, 3.71, 8.96], [1.84, 5.58, 8.96], [1.82, 3.67, 10.24], [0.05, 5.67, 11.12], [1.86, 3.73, 13.0], [-0.0, 5.59, 13.85], [-0.0, 3.73, 15.14], [1.86, 5.59, 15.14], [1.86, 3.73, 16.44], [-0.0, 5.59, 17.29], [2.0, 3.85, 19.16], [0.03, 5.65, 20.05], [-0.01, 3.76, 21.31], [-1.84, 1.88, 21.38], [1.81, 3.67, 22.67], [0.97, 5.78, 24.0], [0.22, 0.26, 43.57], [1.6, 5.37, 43.58], [2.29, 3.83, 42.53], [-1.97, 3.3, 42.53], [0.12, 3.47, 41.79], [-1.6, 5.48, 41.79], [-1.61, 1.64, 41.13], [0.22, 7.2, 41.12], [0.05, 5.19, 40.35], [0.41, 1.81, 40.35], [-1.64, 4.46, 39.42], [1.14, 3.5, 39.42], [-0.68, 1.62, 38.61], [0.24, 6.28, 38.61], [2.24, 3.63, 37.69], [-1.76, 3.35, 37.69], [-1.71, 5.33, 36.82], [0.26, 3.57, 36.82], [-3.45, 3.56, 36.34], [2.04, 5.32, 36.34], [0.05, 5.26, 35.47], [0.34, 1.81, 35.47], [-0.74, 3.54, 34.55], [2.05, 2.6, 34.55], [0.19, 0.74, 33.75], [1.12, 5.4, 33.75], [2.2, 3.68, 32.82], [-1.81, 3.4, 32.83], [0.17, 3.45, 31.96], [-1.59, 5.42, 31.96], [-1.6, 1.7, 31.47], [0.16, 7.2, 31.47], [0.1, 5.21, 30.61], [0.38, 1.76, 30.61], [-1.63, 4.44, 29.66], [1.16, 3.49, 29.66], [-0.72, 1.63, 28.89], [0.24, 6.31, 28.89], [2.27, 3.64, 27.95], [-1.78, 3.32, 27.95], [-1.64, 5.35, 27.09], [0.24, 3.51, 27.09], [-3.43, 3.56, 26.55], [2.03, 5.3, 26.55], [0.01, 5.18, 25.72], [0.41, 1.86, 25.72], [-0.14, 3.49, 24.6], [-1.62, 5.74, 24.61]], "relaxed_positions_A": [[-1.73, 3.9, 6.82], [-0.1, 1.75, 7.65], [-0.02, 7.44, 8.96], [1.84, 1.85, 8.96], [-1.91, 3.67, 10.24], [0.05, 1.94, 11.12], [-1.86, 3.73, 13.0], [0.0, 1.86, 13.85], [0.0, 0.0, 15.14], [1.86, 1.86, 15.14], [-1.86, 3.73, 16.44], [0.0, 1.86, 17.29], [-1.96, 3.61, 19.17], [-0.05, 1.83, 20.04], [-0.01, 7.43, 21.38], [1.84, 1.87, 21.31], [-1.81, 3.78, 22.65], [-0.19, 0.9, 24.01], [2.0, 3.9, 6.82], [-0.1, 5.47, 7.65], [-0.02, 3.71, 8.96], [1.84, 5.58, 8.96], [1.82, 3.67, 10.24], [0.05, 5.67, 11.12], [1.86, 3.73, 13.0], [0.0, 5.59, 13.85], [0.0, 3.73, 15.14], [1.86, 5.59, 15.14], [1.86, 3.73, 16.44], [0.0, 5.59, 17.29], [1.98, 3.84, 19.17], [0.04, 5.64, 20.04], [-0.01, 3.75, 21.31], [-1.83, 1.87, 21.38], [1.82, 3.67, 22.65], [0.97, 5.78, 24.01], [0.23, 0.26, 43.56], [1.61, 5.37, 43.57], [2.29, 3.82, 42.52], [-1.96, 3.3, 42.53], [0.12, 3.46, 41.79], [-1.6, 5.47, 41.79], [-1.6, 1.63, 41.12], [0.23, 7.19, 41.12], [0.05, 5.18, 40.35], [0.41, 1.81, 40.35], [-1.63, 4.45, 39.41], [1.14, 3.49, 39.41], [-0.68, 1.62, 38.61], [0.25, 6.27, 38.61], [2.25, 3.62, 37.68], [-1.76, 3.34, 37.68], [-1.7, 5.33, 36.82], [0.27, 3.56, 36.82], [-3.45, 3.55, 36.33], [2.04, 5.31, 36.33], [0.06, 5.26, 35.47], [0.34, 1.81, 35.47], [-0.73, 3.53, 34.54], [2.06, 2.59, 34.54], [0.19, 0.73, 33.74], [1.13, 5.4, 33.74], [2.2, 3.67, 32.82], [-1.8, 3.39, 32.82], [0.18, 3.45, 31.95], [-1.58, 5.42, 31.95], [-1.6, 1.7, 31.47], [0.17, 7.19, 31.47], [0.11, 5.21, 30.6], [0.39, 1.76, 30.6], [-1.61, 4.42, 29.67], [1.18, 3.48, 29.67], [-0.71, 1.62, 28.88], [0.25, 6.3, 28.89], [2.27, 3.64, 27.95], [-1.78, 3.32, 27.95], [-1.64, 5.35, 27.1], [0.25, 3.51, 27.1], [-3.43, 3.56, 26.56], [2.03, 5.3, 26.56], [0.01, 5.18, 25.72], [0.41, 1.86, 25.72], [-0.14, 3.49, 24.61], [-1.62, 5.74, 24.61]], "largest_force_eV_per_A": 0.042}, "notes_on_the_results": {"warnings": ["The comparison with measurements had no search of the whole zone, and took every spin–orbit shift from r²SCAN, so it doesn't test how the edges of BiOF are found here."]}, "run_times": ["structure search with the learned potential PET-MAD and D3 (84 atoms): 193 s on 16 vCPUs (AMD EPYC).", "r²SCAN+rVV10 potentials and edges of a bulk crystal in our DFT code, 2 runs (6 to 24 atoms): 4 to 12 s each on 16 vCPUs (AMD EPYC, Intel Xeon).", "HSE06 band edges of a bulk crystal in our DFT code (6 atoms): 6 s on 16 vCPUs (AMD EPYC).", "HSE06 band edges of a bulk crystal in our DFT code (24 atoms): 25 s on 60 vCPUs (AMD EPYC).", "r²SCAN+rVV10 relaxation of a slab in our DFT code, 3 runs (36 to 84 atoms): 34 to 345 s each on 16 vCPUs (AMD EPYC, Intel Xeon).", "r²SCAN+rVV10 single point of a slab in our DFT code, 3 runs (36 to 84 atoms): 17 to 91 s each on 16 vCPUs (AMD EPYC, Intel Xeon).", "HSE06 band edges of BiOF, at listed points and over the zone, in our DFT code (6 atoms): 12 s on 16 vCPUs (AMD EPYC).", "HSE06 band edges of BiOF over the zone, without and with spin–orbit coupling, each started from r²SCAN, in our DFT code (6 atoms): 38 s on 16 vCPUs (Intel Xeon).", "HSE06 band edges of HfO₂, at listed points and over the zone, in our DFT code (24 atoms): 34 s on 16 vCPUs (AMD EPYC)."]}